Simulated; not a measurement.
{"series": "Wet etching by H₂O₂ with F⁻, as an oxidant, with 3 further water molecules: Si–SiH₃, with F or SiH₃ on the centre", "what_changes": "the number of SiH₃ groups on the centre", "about": "These values are gathered from the members' own records, and the series may have further members that aren't given here. A pair of members is compared in the methods that have both. The methods disagree on it if two put it in opposite orders, each by more than any stated margin, and it's otherwise too close to tell if one is within that margin. Signs are counted likewise. A percentage is null where the mean size is within the margin. Agreement between methods doesn't show that they're right.", "quantities": [{"quantity": "the free-energy barrier at 25 °C, in kJ/mol, as the largest rise from the separate reactants, their complex or an intermediate", "methods_and_checks": ["Each cluster is a free molecule, whose name gives the bond that breaks after a dash, or as atoms 1 and 2 of its SMILES, and one step's rate isn't a film's etch rate. The functionals' values are def2-TZVPD single points by PySCF 2.15.1, in SMD water unless another continuum is named, on B3LYP-D4's structures, which a learned potential proposed, and with B3LYP-D4's vibrations. Any CCSD(T) is Psi4 1.11's DLPNO, with MP2's correction to the basis limit and ωB97M-V's solvation. The separate reactants are the cluster alone, and the etchant with its waters, each at 1 mol/L but for water, which is pure. Every method's barrier is along the path whose top is the lowest found by ωB97M-V, though it may start from a minimum beside that path, and every method's highest free energy is on that same path, which needn't be the lowest by the other methods. These calculations missed their check against measurements. ωB97M-V's barriers are 13 kJ/mol (17%) off on average for molecules in water, and order 49 of 53 clearly different pairs rightly, but its differences are about as far off as the measured ones are large. Against films' etch rates it's 27 kJ/mol (30%) off for Si, Ge and their compounds, and 44 (54%) too low for metals' oxides. It orders only 24 of 35 clear pairs of films rightly, and wrongly makes nitride faster than silica in dilute HF, and Ge slower than Si in H₂O₂.", "In our oxidations by peroxides, ωB97M-V is on average 14 kJ/mol (about 12% of the barrier) above CCSD(T) at 100 highest saddles whose O–O is over 1.7 Å, by up to 49, but on average level with it at 292 shorter ones. So a barrier with a long O–O is probably too high, and its choice between two mechanisms with unlike O–O lengths is unreliable.", "The products' complex is the lowest oxidised form that was found, which may lie further steps beyond the last saddle.", "The etchant's parts start together, and the cost of bringing them together from a dilute bath is left out."], "members": [{"member": "SiF₃–SiH₃", "note": "Oxidation in several steps. Its zero leaves out the coming together of F⁻ and H₂O₂ from a dilute bath, whose free energy is −6 kJ/mol by ωB97M-V at 1 mol/L, from three waters round each.", "ωB97M-V": 62.4, "PBE0-D3(BJ)": 52.3, "LC-ωPBE-D3(BJ)": 80.2, "ωB97M-V in C-PCM": 67.8}, {"member": "Si(SiH₃)F₂–SiH₃", "note": "Oxidation in several steps. Its zero leaves out the coming together of F⁻ and H₂O₂ from a dilute bath, whose free energy is −6 kJ/mol by ωB97M-V at 1 mol/L, from three waters round each.", "ωB97M-V": 54.5, "PBE0-D3(BJ)": 40.2, "r²SCAN-D4": 31.1, "LC-ωPBE-D3(BJ)": 76.6, "CCSD(T)": 53.0, "ωB97M-V in C-PCM": 49.9}, {"member": "Si(SiH₃)₂F–SiH₃", "note": "Oxidation in several steps. Its zero leaves out the coming together of F⁻ and H₂O₂ from a dilute bath, whose free energy is −6 kJ/mol by ωB97M-V at 1 mol/L, from three waters round each.", "ωB97M-V": 64.1, "PBE0-D3(BJ)": 50.4, "r²SCAN-D4": 34.2, "LC-ωPBE-D3(BJ)": 85.7, "ωB97M-V in C-PCM": 59.4}, {"member": "Si(SiH₃)₃–SiH₃", "note": "Oxidation in several steps. Its zero leaves out the coming together of F⁻ and H₂O₂ from a dilute bath, whose free energy is −6 kJ/mol by ωB97M-V at 1 mol/L, from three waters round each.", "ωB97M-V": 103.6, "PBE0-D3(BJ)": 102.9, "r²SCAN-D4": 81.3, "LC-ωPBE-D3(BJ)": 145.7, "ωB97M-V in C-PCM": 101.9}]}, {"quantity": "the path's highest free energy above the separate reactants at 25 °C, in kJ/mol", "methods_and_checks": ["Each cluster is a free molecule, whose name gives the bond that breaks after a dash, or as atoms 1 and 2 of its SMILES, and one step's rate isn't a film's etch rate. The functionals' values are def2-TZVPD single points by PySCF 2.15.1, in SMD water unless another continuum is named, on B3LYP-D4's structures, which a learned potential proposed, and with B3LYP-D4's vibrations. Any CCSD(T) is Psi4 1.11's DLPNO, with MP2's correction to the basis limit and ωB97M-V's solvation. The separate reactants are the cluster alone, and the etchant with its waters, each at 1 mol/L but for water, which is pure. Every method's barrier is along the path whose top is the lowest found by ωB97M-V, though it may start from a minimum beside that path, and every method's highest free energy is on that same path, which needn't be the lowest by the other methods. These calculations missed their check against measurements. ωB97M-V's barriers are 13 kJ/mol (17%) off on average for molecules in water, and order 49 of 53 clearly different pairs rightly, but its differences are about as far off as the measured ones are large. Against films' etch rates it's 27 kJ/mol (30%) off for Si, Ge and their compounds, and 44 (54%) too low for metals' oxides. It orders only 24 of 35 clear pairs of films rightly, and wrongly makes nitride faster than silica in dilute HF, and Ge slower than Si in H₂O₂.", "In our oxidations by peroxides, ωB97M-V is on average 14 kJ/mol (about 12% of the barrier) above CCSD(T) at 100 highest saddles whose O–O is over 1.7 Å, by up to 49, but on average level with it at 292 shorter ones. So a barrier with a long O–O is probably too high, and its choice between two mechanisms with unlike O–O lengths is unreliable.", "The products' complex is the lowest oxidised form that was found, which may lie further steps beyond the last saddle.", "The etchant's parts start together, and the cost of bringing them together from a dilute bath is left out."], "members": [{"member": "SiF₃–SiH₃", "ωB97M-V": 47.7, "PBE0-D3(BJ)": 42.5, "LC-ωPBE-D3(BJ)": 72.8, "ωB97M-V in C-PCM": 49.1}, {"member": "Si(SiH₃)F₂–SiH₃", "ωB97M-V": 54.4, "PBE0-D3(BJ)": 40.2, "r²SCAN-D4": 31.1, "LC-ωPBE-D3(BJ)": 76.6, "CCSD(T)": 53.0, "ωB97M-V in C-PCM": 47.1}, {"member": "Si(SiH₃)₂F–SiH₃", "ωB97M-V": 64.1, "PBE0-D3(BJ)": 50.4, "r²SCAN-D4": 34.2, "LC-ωPBE-D3(BJ)": 85.7, "ωB97M-V in C-PCM": 59.4}, {"member": "Si(SiH₃)₃–SiH₃", "ωB97M-V": 103.6, "PBE0-D3(BJ)": 102.9, "r²SCAN-D4": 81.3, "LC-ωPBE-D3(BJ)": 145.7, "ωB97M-V in C-PCM": 101.9}]}]}